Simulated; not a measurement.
{"formula": "V12PdSn3", "space_group": "Pmmm", "property": "altermagnetism and spin splitting", "method": {"name": "r²SCAN", "program": "dft", "known_error": "Its classing of a given order agreed with a second analysis for all 137 antiferromagnets in our tests, so it is as sure as the calculated order and structure."}, "notes": ["In the calculated order, spins are opposed in all of the V3–V3 pairs at 2.34 Å and in all of the V1–V1 pairs at 2.40 Å. An element's sites are numbered as they come in the structure. The real crystal's pattern can be another.", "The values leave out spin–orbit coupling.", "The remaining notes are on the crystal's structure and ground state.", "r²SCAN can give a metal moments that are too large, or that the real one lacks, and can choose the wrong order."], "caution": "The crystal's structure or ground state is in some doubt; see the notes after the results.", "structure": {"cell": {"a": 4.973, "b": 4.938, "c": 9.869}, "sites": [["V", "2m", 0, 0.2569, 0], ["V", "2n", 0, 0.2502, 0.5], ["V", "2s", 0.5, 0, 0.1188], ["V", "2s", 0.5, 0, 0.3688], ["V", "4x", 0.2516, 0.5, 0.2427], ["Pd", "1f", 0.5, 0.5, 0], ["Sn", "1h", 0.5, 0.5, 0.5], ["Sn", "2q", 0, 0, 0.2499]], "relaxed_in": "r²SCAN", "starting_structure": "a guess, made by putting other elements into a known structure and scaling its cell"}, "values": {"is_altermagnet": false, "largest_spin_moment_within_a_sphere_μB": 1.35, "best_other_order_less_best_altermagnet_meV_per_magnetic_atom": -5.9}, "ground_state": {"method": "r²SCAN", "program": "dft", "energy_above_hull_meV_per_atom": 33, "magnetic_order": "antiferromagnetic"}, "notes_on_the_results": {"notes": ["It isn't an altermagnet, since a translation takes one spin's atoms to the other's, which makes the two spins' bands the same at every k-point. Of the orders that were searched, the best altermagnet lies 5.9 meV per V higher. That compares the best order of each sort on the structure and k-points of the search's rougher runs, and so leaves out what each gains by relaxing.", "The remaining notes are on the crystal's structure and ground state.", "In its magnetic order, a distortion shifts atoms by up to 0.01 Å, which is averaged out in the structure that is given."]}}